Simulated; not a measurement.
{"property": "cleavage with guests", "host": "Rh", "host_structure": "fcc", "plane": "(1 1 1)", "guest": "He between sites", "coverage": "4.0 per nm², which is 1 in 4 of the plane's own cells", "series": ["The cleavage of fcc Rh on (1 1 1), with guests between sites, 1 in 4 cells", "The cleavage of fcc Rh on (1 1 1), with He between sites"], "definition": "The guests lie in an ordered sheet at the cut. The work of separation is the energy to part the crystal at a cut, per unit area, and so is the sum of the two new faces' energies. The rigid one moves the two sides apart with no atom relaxed, and the traction is its slope with the opening. The relaxed work's change for each guest is the guest's energy on the new face less that in the crystal, which is the segregation energy in Rice and Wang's theory of embrittlement. A negative one weakens the crystal. The number of guests is fixed, as in a fast fracture, and every cell is neutral. The relaxed work takes them from their lowest form in the crystal to their lowest on a face, and the rigid one parts the crystal as it has relaxed around them. The rigid values are those of one cut. The cut one layer further along, or one that leaves the guests on the other half, can be weaker. Other defects of the same atoms in the crystal, such as a guest on a host atom's site, with that atom pushed out, weren't searched, and may be lower. The z axis is the plane's normal, so a slab's upper face is (1 1 1).", "method": "r²SCAN in VASP 6.6.1 (a patched build), on 28 sites that are 15.4 Å thick, in a cell of 5.37 × 5.37 Å at 60°, with about 12.5 Å of vacuum once they're apart. The learned potential PET-MAD ranked the plane's cuts, of which r²SCAN's lowest was taken, and searched the clean faces for a reconstruction in this cell. It then relaxed the guest from a grid over the faces and from just under them, and from the crystal's empty spheres near the cut, in 129 relaxations. r²SCAN relaxed the lowest forms, and every value and structure here is DFT's. In the crystal the plane's lattice and the cell's lean were held, and its height relaxed on the coarser mesh, so the traction at no opening isn't quite zero. The guest was given no moment of its own in its relaxations. In the guest's relaxations, the host's own atoms were given moments only on a face whose clean form has some. Proposed forms in which a layer peels off, or a whole dense plane of a clean face slides onto other sites, were left out, since in a metastable crystal they begin another phase. The slab's middle, with 4 of its atoms, was held as in the crystal. The rest was relaxed on 25 k-points, and the energy is on 75 k-points, with Methfessel–Paxton smearing of 0.16 eV and, where its faces differ, a dipole correction. A relaxation had that only if the slab has a gap and its two vacuum levels differ by over 1 eV. The closed cell has the same points in the plane, and its cut was opened by lengthening its third vector, with fewer points along that as it opens, which can move the curve's tail by up to 3% of the work. All values are from plane waves to 600 eV and the PAW datasets Rh_sv_GW and He_GW. Stresses were corrected for the basis's Pulay stress. Moments, parallel on each face, were tried on any d elements among the atoms that lose bonds. A magnetic state is given if it's over 4 meV lower, so where moments are just setting in, a traction can be too high by a few per cent of the peak. PBEsol, RPBE and r²SCAN+rVV10 repeated the key energies, and the traction at r²SCAN's peak, as single points on its structures, strained to their own lattices, but for r²SCAN+rVV10, which is on r²SCAN's. The other functionals had the starting moments of r²SCAN's magnetic states, and tried no others. Bader's charges are from critic2. Neighbours are listed out to 3.28 Å, or to 1.22 times the nearest one's distance if that is more, and gaps are those on the k-mesh. There is no spin–orbit coupling, zero-point motion or temperature.", "known_errors": "Values of this sort haven't been checked against measurements. In a few tests, a finer k-mesh, a thicker slab or single points in a second code, our DFT code, moved a guest's change in the relaxed work by about 0.01 eV, or under 1% of its cell's work. A harder search of 9 random cases moved none by over 0.01 eV. Those forms are included, but a face, or a guest on a site, may have a lower one too. The changes in the rigid work and the traction depend far more on the guest's form, and on how it lies to the cut: with N in AlN, two equally low forms give the first as 0.0 and −1.0 eV. ", "doubts": ["Some of these results are doubtful; see the notes after them."], "change_in_the_relaxed_work_eV_per_guest": {"r2SCAN": -5.1, "PBEsol": -5.09, "RPBE": -5.15, "r2SCAN+rVV10": -5.13}, "agreement_on_that_change": "The methods agree on the sign. They span 0.06 eV, or 1% of their mean size.", "change_in_the_relaxed_work_percent": {"r2SCAN": -71.9, "PBEsol": -67.2, "RPBE": -87.8, "r2SCAN+rVV10": -61.7}, "change_in_the_rigid_work_eV_per_guest": {"r2SCAN": -3.37, "PBEsol": -3.36, "RPBE": -3.28, "r2SCAN+rVV10": -3.43}, "change_in_the_peak_traction_percent": {"r2SCAN": -51.1, "PBEsol": -46.7, "RPBE": -55.8, "r2SCAN+rVV10": -47.7}, "agreement_on_the_traction's_change": "The methods agree on the sign. They span 9.1 percentage points, or 18% of their mean size.", "relaxed_work_of_separation_J_per_m2": {"with_guests": {"r2SCAN": 1.276, "PBEsol": 1.611, "RPBE": 0.447, "r2SCAN+rVV10": 2.04}, "clean": {"r2SCAN": 4.54, "PBEsol": 4.91, "RPBE": 3.65, "r2SCAN+rVV10": 5.32}}, "peak_traction_GPa": {"with_guests": {"r2SCAN": 16.9, "PBEsol": 20.2, "RPBE": 13.2, "r2SCAN+rVV10": 19.4}, "clean": {"r2SCAN": 34.5, "PBEsol": 37.8, "RPBE": 29.8, "r2SCAN+rVV10": 37.1}}, "cut": {"bonds_broken_in_the_cell": "12 Rh–Rh of 2.69 Å", "outermost_atoms": "4 Rh on both faces", "gap_between_its_atomic_planes_ang": 2.19}, "perfect_crystal_r2SCAN": {"space_group": "Fm-3m (225)", "conventional_cell_to_which_the_indices_refer": {"a_ang": 3.8}, "atoms": [{"element": "Rh", "neighbours_ang": "12 Rh at 2.687", "bader_charge_e": 0.0}]}, "guest_in_the_crystal_r2SCAN": {"distance_from_the_cut's_middle_ang": 0.1, "neighbours_ang": "1 Rh at 1.741, 2 Rh at 1.856, 2 Rh at 2.449, 1 Rh at 2.510, 1 Rh at 2.572, 2 Rh at 3.056", "bader_charge_e": -0.09, "expansion_along_the_normal_on_the_coarser_mesh_ang": 0.27, "that_on_the_finer_mesh_estimated_from_its_remaining_stress_ang": 0.24, "starts_on_the_coarser_mesh": [{"start": "one of the search's", "ended": "as the one given"}, {"start": "one of the search's", "energy_eV": 0.0}, {"start": "a shake of the best", "energy_eV": 0.0}], "structure": {"cell_ang": [[5.374, 0.0, 0.0], [2.687, 4.654, 0.0], [-2.687, -1.551, 15.626]], "atoms_ang": ["Rh 1.343 0.783 1.140", "Rh 2.674 1.595 3.335", "Rh 4.013 2.364 5.584", "Rh 5.361 3.134 7.790", "Rh 6.705 3.906 9.990", "Rh 8.048 4.668 12.156", "Rh 9.298 5.416 14.304", "Rh 2.674 3.126 1.091", "Rh 3.997 3.930 3.416", "Rh 5.361 4.694 5.590", "Rh 6.702 5.464 7.791", "Rh 8.048 6.238 9.987", "Rh 9.393 7.015 12.203", "Rh 10.735 7.763 14.466", "Rh 4.005 0.783 1.140", "Rh 5.361 1.580 3.411", "Rh 6.709 2.364 5.584", "Rh 8.048 3.129 7.791", "Rh 9.391 3.906 9.990", "Rh 10.735 4.674 12.175", "Rh 12.172 5.416 14.304", "Rh 5.361 3.194 1.380", "Rh 6.726 3.930 3.416", "Rh 8.048 4.695 5.606", "Rh 9.394 5.464 7.791", "Rh 10.735 6.237 9.998", "Rh 12.077 7.015 12.203", "Rh 13.423 7.753 14.470", "He 2.674 -2.292 -0.149"]}}, "guest_on_a_face_r2SCAN": {"face": "upper", "height_over_the_host's_outermost_atom_ang": 5.77, "neighbours_ang": "none within 4.4", "bader_charge_e": 0.0, "work_function_eV": 5.12, "starts_on_the_coarser_mesh": [{"start": "one of the search's", "ended": "as the one given"}, {"start": "a shake of the best", "energy_eV": 0.0}], "structure": {"cell_ang": [[5.374, 0.0, 0.0], [2.687, 4.654, 0.0], [0.0, 0.0, 31.3]], "atoms_ang": ["Rh 1.342 0.774 6.250", "Rh 2.687 1.550 8.395", "Rh 4.030 2.326 10.567", "Rh 5.374 3.103 12.780", "Rh 6.718 3.879 14.993", "Rh 8.063 4.655 17.164", "Rh 9.406 5.431 19.310", "Rh 2.686 3.101 6.250", "Rh 4.030 3.877 8.395", "Rh 5.374 4.653 10.567", "Rh 6.718 5.430 12.780", "Rh 8.062 6.206 14.993", "Rh 9.406 6.983 17.164", "Rh 10.749 7.758 19.310", "Rh 4.030 0.774 6.250", "Rh 5.374 1.550 8.395", "Rh 6.718 2.326 10.567", "Rh 8.061 3.103 12.780", "Rh 9.406 3.879 14.993", "Rh 10.750 4.656 17.164", "Rh 12.093 5.431 19.310", "Rh 5.373 3.102 6.250", "Rh 6.717 3.877 8.395", "Rh 8.061 4.653 10.567", "Rh 9.405 5.430 12.780", "Rh 10.749 6.206 14.993", "Rh 12.093 6.983 17.164", "Rh 13.436 7.758 19.310", "He 2.258 0.834 25.080"]}}, "clean_slab_r2SCAN": {"work_function_eV": 5.12, "largest_move_from_the_crystal's_sites_ang": 0.05}, "rigid_opening_with_guests_r2SCAN": {"columns": ["opening_ang", "energy_J_per_m2", "traction_GPa", "largest_moment_muB"], "rows": ["0 | 0.0 | 0.15 | –", "0.25 | 0.219 | 14.3 | –", "0.45 | 0.539 | 16.9 | –", "0.65 | 0.872 | 16.2 | –", "0.9 | 1.246 | 13.7 | –", "1.4 | 1.784 | 8.21 | 0.47", "2.2 | 2.207 | 3.11 | 0.55", "apart | 2.435 | – | 0.56"]}, "rigid_opening_clean_r2SCAN": {"columns": ["opening_ang", "energy_J_per_m2", "traction_GPa"], "rows": ["0 | 0.0 | 0.17", "0.25 | 0.437 | 29.2", "0.45 | 1.093 | 34.5", "0.65 | 1.77 | 32.6", "0.9 | 2.513 | 26.8", "1.4 | 3.545 | 15.1", "2.2 | 4.276 | 4.88", "apart | 4.594 | –"]}, "notes_on_the_results": {"doubts": ["From either of two starts, a single point for PBEsol's value kept under half the moments of the state that it repeats, so it may be another magnetic state's.", "From either of two starts, a single point for RPBE's value kept under half the moments of the state that it repeats, so it may be another magnetic state's.", "r²SCAN gave the host's atoms at the faces moments of up to 0.56 μB, though the crystal isn't a magnet. It tends to overstate metals' magnetism.", "The guest has left the face and is nearly free. The forces there are under the relaxation's tolerance, so its height means little."]}, "run_times": ["r²SCAN relaxation of the crystal, in VASP (1 atoms): 168 s on 16 vCPUs (AMD EPYC).", "a search of cuts and their faces on the learned potential PET-MAD (7 atoms): 60 s on 16 vCPUs (Intel Xeon).", "r²SCAN relaxation of a slab, in VASP (7 atoms): 399 s on 16 vCPUs (AMD EPYC).", "r²SCAN trial of moments, in VASP (7 atoms): 632 s on 16 vCPUs (AMD EPYC).", "r²SCAN relaxation of a slab, from a shake, in VASP (7 atoms): 745 s on 16 vCPUs (AMD EPYC).", "a search of faces in a wider cell on the learned potential PET-MAD (28 atoms): 215 s on 16 vCPUs (AMD EPYC).", "r²SCAN relaxation of a slab, in VASP, 2 runs (28 to 29 atoms): 482 to 2,940 s each on 32 vCPUs (AMD EPYC).", "r²SCAN trial of moments, in VASP (28 atoms): 1,344 s on 32 vCPUs (AMD EPYC).", "r²SCAN relaxation of a slab, from a shake, in VASP, 2 runs (28 to 29 atoms): 4,356 to 6,677 s each on 32 vCPUs (AMD EPYC).", "a search of a guest's sites on the learned potential PET-MAD (28 atoms): 58 s on 16 vCPUs (AMD EPYC).", "r²SCAN single point of the closed cell, in VASP, 3 runs (28 to 29 atoms): 384 to 2,327 s each on 32 vCPUs (AMD EPYC, Intel Xeon).", "r²SCAN single point of a slab, in VASP, 4 runs (28 to 29 atoms): 1,616 to 8,397 s each on 32 vCPUs (AMD EPYC, Intel Xeon).", "r²SCAN single point of a partly opened cut, in VASP, 12 runs (28 to 29 atoms): 842 to 15,422 s each on 32 vCPUs (AMD EPYC, Intel Xeon).", "PBEsol relaxation of the crystal, in VASP (1 atoms): 27 s on 16 vCPUs (AMD EPYC).", "PBEsol single point of the closed cell, in VASP, 2 runs (28 to 29 atoms): 501 to 1,005 s each on 32 vCPUs (AMD EPYC).", "PBEsol single point of a slab, in VASP, 5 runs (28 to 29 atoms): 475 to 5,130 s each on 32 vCPUs (AMD EPYC).", "PBEsol single point of a partly opened cut, in VASP, 2 runs (28 to 29 atoms): 564 to 2,155 s each on 32 vCPUs (AMD EPYC).", "RPBE relaxation of the crystal, in VASP (1 atoms): 35 s on 16 vCPUs (AMD EPYC).", "RPBE single point of the closed cell, in VASP, 2 runs (28 to 29 atoms): 401 to 1,365 s each on 32 vCPUs (AMD EPYC).", "RPBE single point of a slab, in VASP, 5 runs (28 to 29 atoms): 646 to 6,494 s each on 32 vCPUs (AMD EPYC, Intel Xeon).", "RPBE single point of a partly opened cut, in VASP, 2 runs (28 to 29 atoms): 758 to 2,169 s each on 32 vCPUs (AMD EPYC).", "r²SCAN+rVV10 single point of the closed cell, in VASP, 2 runs (28 to 29 atoms): 573 to 3,973 s each on 32 vCPUs (AMD EPYC).", "r²SCAN+rVV10 single point of a slab, in VASP, 4 runs (28 to 29 atoms): 882 to 12,150 s each on 32 vCPUs (AMD EPYC, Intel Xeon).", "r²SCAN+rVV10 single point of a partly opened cut, in VASP, 2 runs (28 to 29 atoms): 1,178 to 3,599 s each on 32 vCPUs (AMD EPYC).", "a search of a guest's sites in the crystal on the learned potential PET-MAD (28 atoms): 78 s on 16 vCPUs (Intel Xeon).", "r²SCAN relaxation of the crystal with its guest, in VASP, 2 runs (29 atoms): 2,227 to 9,016 s each on 32 vCPUs (AMD EPYC, Intel Xeon).", "r²SCAN relaxation of the crystal with its guest, from a shake, in VASP (29 atoms): 7,017 s on 32 vCPUs (AMD EPYC)."]}